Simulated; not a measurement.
{"series": "Adsorption of compounds of Mo on a free monolayer of MoS₂", "what_changes": "the ligands", "about": "These values are gathered from the members' own records, and the series may have further members that aren't given here. A pair of members is compared in the methods that have both. The methods disagree on it if two put it in opposite orders, each by more than any stated margin, and it's otherwise too close to tell if one is within that margin. Signs are counted likewise. A percentage is null where the mean size is within the margin. Agreement between methods doesn't show that they're right.", "quantities": [{"quantity": "adsorption energy, in eV", "methods_and_checks": ["Plane-wave PAW DFT, with one adsorbate in a periodic slab's cell. A learned potential proposed the poses, r²SCAN+rVV10 relaxed the best, and the other functionals took its lowest structure, which they relaxed again on metals and left as it was elsewhere, so another form may be lower in them. Each value is for the lowest structure found in which the adsorbate stays whole, counted from the clean slab and the free adsorbate, and is negative for binding. A member that reacted in every start, or in effect in its lowest structure, is missing. Reactions weren't searched for and no barrier was calculated, so a member with no remark on a lower product may be only metastable too. Members can also differ in their cell, as each one's coverage shows, and unlike surfaces in their slab's thickness and in how fully they're ended."], "members": [{"member": "MoO2Cl2", "note": "0.7 per nm²; no bond to the surface; its class is unchecked against measurements", "r²SCAN+rVV10": -0.41, "rev-vdW-DF2": -0.38, "RPBE-D3": -0.5, "HSE06-D3": -0.72, "ωB97M-V": -0.49}, {"member": "MoOCl4", "note": "0.7 per nm²; no bond to the surface; its class is unchecked against measurements; its own record has a doubt", "r²SCAN+rVV10": -0.54, "rev-vdW-DF2": -0.52, "RPBE-D3": -0.64, "HSE06-D3": -0.91}, {"member": "MoCl5", "note": "0.7 per nm²; no bond to the surface; its class is unchecked against measurements", "r²SCAN+rVV10": -0.49, "rev-vdW-DF2": -0.48, "RPBE-D3": -0.57, "HSE06-D3": -0.8, "ωB97M-V": -0.56}, {"member": "MoF6", "note": "0.7 per nm²; no bond to the surface; its class is unchecked against measurements; its own record has a doubt", "r²SCAN+rVV10": -0.32, "rev-vdW-DF2": -0.28, "RPBE-D3": -0.35, "HSE06-D3": -0.43}, {"member": "Mo(CO)6", "note": "0.7 per nm²; no bond to the surface; its class is unchecked against measurements", "r²SCAN+rVV10": -0.37, "rev-vdW-DF2": -0.33, "RPBE-D3": -0.42, "HSE06-D3": -0.58, "ωB97M-V": -0.44}], "agreement": {"margin": 0.05, "all methods": {"on_each_member's_sign": {"agree": 5, "disagree": 0}, "on_each_pair's_order": {"agree": 7, "disagree": 0, "too_close_to_tell": 3}}, "rev-vdW-DF2 against r²SCAN+rVV10": {"on_each_member's_sign": {"agree": 5, "disagree": 0}, "on_each_pair's_order": {"agree": 7, "disagree": 0, "too_close_to_tell": 3}, "mean_difference": 0.028, "mean_absolute_difference_as_percent_of_the_mean_size": 6.6, "mean_absolute_difference_in_changes_between_members_as_percent_of_their_mean_size": 14.3}, "RPBE-D3 against r²SCAN+rVV10": {"on_each_member's_sign": {"agree": 5, "disagree": 0}, "on_each_pair's_order": {"agree": 7, "disagree": 0, "too_close_to_tell": 3}, "mean_difference": -0.07, "mean_absolute_difference_as_percent_of_the_mean_size": 16.4, "mean_absolute_difference_in_changes_between_members_as_percent_of_their_mean_size": 32.1}, "HSE06-D3 against r²SCAN+rVV10": {"on_each_member's_sign": {"agree": 5, "disagree": 0}, "on_each_pair's_order": {"agree": 7, "disagree": 0, "too_close_to_tell": 3}, "mean_difference": -0.262, "mean_absolute_difference_as_percent_of_the_mean_size": 61.5, "mean_absolute_difference_in_changes_between_members_as_percent_of_their_mean_size": 110.7}, "ωB97M-V against r²SCAN+rVV10": {"on_each_member's_sign": {"agree": 3, "disagree": 0}, "on_each_pair's_order": {"agree": 2, "disagree": 0, "too_close_to_tell": 1}, "mean_difference": -0.0733, "mean_absolute_difference_as_percent_of_the_mean_size": 17.3, "mean_absolute_difference_in_changes_between_members_as_percent_of_their_mean_size": 8.3}}}]}